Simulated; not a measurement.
{"material": "amorphous Ge₂₂Sb₁₅Te₆₃", "family": "chalcogenide glasses", "design": {"Ge": 22, "As": 0, "Sb": 15, "Si": 0, "Ga": 0, "chalcogens": {"Te": 100}}, "nominal_atomic_percent": {"Ge": 22, "Sb": 15, "Te": 63.0}, "method": "One small cell of this glass, which a learned potential quenched from the melt. r²SCAN-D3 in the DFT code relaxed the atoms without spin, in a cell whose volume the potential had set, and HSE06 was run on the result. A gap lies between a cell's highest filled and lowest empty levels at Γ. The gap without tail states leaves about four orbitals per hundred atoms out of each band. The formation energy is from the elements' crystals, with no correction. The quench is many orders of magnitude faster than any real melt's, and the glass has no hydrogen or pores, so a deposited film may be denser or lighter. This composition may crystallise or unmix when it is really melted. In tests r²SCAN-D3 lowered the potential's resting cells by 20 to 75 meV/atom, so the potential's structures are approximate.", "check_against_measurements": "None of these values has been checked against measurements.", "atoms_in_the_cell": {"Ge": 18, "Sb": 12, "Te": 51}, "shows_crystalline_order": false, "formation_energy_ev_per_atom": 0.016, "r2scan_gap_ev": 0.67, "r2scan_gap_without_tail_states_ev": 1.008, "hse06_gap_ev": 0.942, "hse06_gap_without_tail_states_ev": 1.312, "relaxation": {"converged": true, "steps": 22, "energy_change_ev": -2.681, "largest_force_left_ev_per_angstrom": 0.045}, "structure_from_the_learned_potential": {"cubic_cell_side_angstrom": 13.977, "positions_angstrom": {"Ge": [[7.973, 6.817, 3.725], [8.046, 9.214, 0.607], [9.743, 12.724, 10.794], [4.799, 8.877, 3.789], [2.04, 8.085, 9.963], [5.401, 2.624, 10.656], [4.76, 10.266, 8.348], [3.868, 1.445, 3.781], [4.656, 0.537, 1.573], [10.922, 1.027, 11.756], [11.062, 4.491, 10.162], [2.717, 13.242, 7.012], [7.746, 12.957, 1.972], [4.033, 11.767, 10.215], [0.004, 8.801, 1.262], [1.423, 1.459, 4.037], [5.029, 6.326, 7.112], [11.213, 8.912, 11.218]], "Sb": [[2.774, 3.843, 13.086], [11.696, 8.486, 4.244], [0.144, 3.712, 3.279], [10.14, 4.352, 5.634], [0.238, 0.568, 13.891], [13.909, 3.058, 8.439], [4.443, 7.403, 1.435], [9.453, 10.2, 7.843], [13.562, 11.698, 9.806], [4.984, 3.833, 4.295], [8.32, 6.061, 12.096], [11.813, 12.529, 3.504]], "Te": [[2.276, 6.958, 12.516], [3.206, 0.837, 13.308], [13.483, 1.007, 10.969], [13.558, 5.13, 10.37], [0.317, 5.049, 6.274], [11.744, 10.206, 1.697], [8.026, 9.37, 3.257], [8.861, 11.639, 13.961], [5.308, 11.994, 1.991], [6.843, 11.143, 7.037], [10.056, 3.687, 12.444], [5.82, 12.163, 12.073], [12.762, 9.133, 8.902], [0.89, 13.387, 2.54], [12.151, 11.391, 12.218], [4.842, 7.796, 9.431], [2.991, 3.792, 10.201], [2.56, 10.423, 3.636], [3.192, 0.121, 9.43], [13.78, 3.319, 0.384], [5.86, 8.667, 13.272], [0.482, 0.485, 6.307], [7.736, 2.502, 4.996], [11.143, 0.221, 0.412], [10.465, 2.574, 1.854], [2.778, 4.708, 2.439], [4.808, 13.736, 5.512], [7.603, 6.534, 6.301], [11.97, 6.475, 6.81], [5.656, 3.963, 12.952], [11.068, 2.601, 8.305], [6.6, 5.571, 1.876], [2.454, 10.611, 7.047], [12.744, 10.836, 5.578], [3.352, 7.347, 5.421], [10.026, 7.616, 13.795], [8.735, 10.067, 10.579], [0.179, 7.373, 3.427], [9.657, 6.65, 9.645], [7.226, 0.001, 10.544], [7.575, 1.616, 7.64], [13.556, 7.241, 13.166], [3.973, 3.865, 6.957], [11.65, 2.072, 4.354], [7.202, 3.907, 9.14], [10.325, 5.768, 3.089], [7.102, 1.389, 1.168], [9.023, 12.763, 4.273], [1.948, 10.551, 11.305], [2.19, 10.194, 0.871], [10.63, 12.745, 8.26]]}}, "structure_relaxed_by_dft": {"cubic_cell_side_angstrom": 13.977, "positions_angstrom": {"Ge": [[8.018, 7.0, 3.634], [8.15, 9.436, 0.748], [9.904, 12.906, 10.686], [4.605, 9.084, 4.328], [2.288, 7.872, 10.157], [5.406, 2.601, 10.402], [4.666, 10.118, 8.103], [3.602, 1.264, 3.712], [4.416, 0.357, 1.479], [11.065, 1.086, 11.613], [10.819, 4.564, 10.426], [2.694, 13.168, 7.032], [7.64, 13.126, 1.925], [4.363, 11.672, 10.044], [0.24, 8.885, 1.444], [1.161, 1.367, 4.197], [5.098, 5.714, 7.208], [11.665, 9.047, 11.52]], "Sb": [[2.785, 3.99, 12.606], [11.783, 8.329, 4.315], [13.69, 3.64, 3.838], [9.623, 4.483, 5.729], [0.32, 0.519, 13.954], [13.938, 3.109, 8.814], [4.425, 7.793, 1.885], [10.636, 10.145, 7.915], [13.832, 11.923, 9.776], [4.581, 3.705, 3.938], [8.088, 6.322, 12.481], [11.707, 12.554, 3.369]], "Te": [[2.68, 6.964, 12.752], [3.119, 0.564, 13.174], [13.71, 0.88, 10.927], [13.361, 5.034, 10.811], [0.325, 5.108, 6.536], [11.957, 10.23, 1.498], [8.301, 9.573, 3.36], [9.043, 11.81, 0.116], [5.349, 11.907, 1.996], [6.295, 10.281, 6.078], [9.398, 3.608, 12.471], [6.173, 12.035, 11.87], [13.045, 9.128, 9.033], [0.624, 13.295, 2.643], [12.725, 11.465, 12.337], [4.903, 7.856, 9.406], [3.131, 4.027, 9.67], [2.395, 10.511, 4.045], [3.46, 0.047, 9.363], [13.907, 3.271, 0.869], [5.845, 8.822, 13.569], [0.431, 0.388, 6.527], [7.304, 2.648, 4.672], [11.079, 0.396, 0.284], [10.418, 2.904, 1.478], [2.41, 4.274, 1.768], [4.6, 13.444, 5.283], [7.825, 6.741, 6.226], [11.82, 6.524, 6.692], [5.553, 4.073, 12.721], [10.971, 2.791, 8.525], [6.533, 5.774, 1.966], [2.214, 10.52, 7.16], [12.665, 10.865, 5.535], [3.554, 6.997, 5.417], [10.012, 7.686, 0.044], [9.284, 10.235, 10.596], [0.258, 7.282, 3.496], [9.356, 6.705, 9.917], [7.493, 0.097, 10.53], [7.007, 1.518, 7.182], [13.925, 7.433, 13.254], [3.254, 3.503, 6.417], [11.317, 2.019, 4.177], [7.433, 3.667, 8.89], [10.234, 5.642, 3.165], [6.788, 1.413, 0.924], [8.768, 13.053, 4.243], [2.282, 10.501, 11.183], [2.399, 10.324, 1.144], [11.129, 12.895, 8.298]]}}, "run_times": ["a learned potential's quench at 0.5 K/ps in LAMMPS, 4 melts to a run, 4 runs (400 atoms): 3,928 to 3,983 s each on 4 vCPUs (Intel Xeon).", "a learned potential's quench of 6 small cells in LAMMPS (81 atoms): 154 s on 4 vCPUs (Intel Xeon).", "r²SCAN-D3 relaxation, 6 runs (79 to 81 atoms): 239 to 449 s each on 16 vCPUs (AMD EPYC, Intel Xeon).", "r²SCAN-D3 single point, 6 runs (79 to 81 atoms): 7 to 27 s each on 16 vCPUs (AMD EPYC, Intel Xeon).", "HSE06 single point, 6 runs (79 to 81 atoms): 36 to 94 s each on 16 vCPUs (AMD EPYC, Intel Xeon)."]}